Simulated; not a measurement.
{"title": "Ca dissolved in Ta₂AlC", "series": ["Ca in conducting carbides, on a metal's site", "Guests in Ta₂AlC, on the Al site", "Guests in Ta₂AlC, on the Ta site"], "method": "Plane-wave PAW DFT in our DFT code, in a neutral periodic cell of the ideal crystal, of fixed size, at 0 K, with no zero-point energy or spin–orbit coupling. The learned potential PET-OMat-S 1.0 proposed starting structures, and gives none of the values. r²SCAN relaxed them with quicker settings: a 2×2×2 k-mesh, a smearing of 0.2 eV, coarser grids, larger cores for a host's late metals, and plane waves that fade out around 390 eV. r²SCAN's energies are single points at those structures, on a 6×6×5 mesh (interpolated from a coarser one) with that cutoff at 390 eV and a search for lower electronic and magnetic states, and are extrapolated from a smearing of 0.1 eV to none. PBEsol, RPBE and optB86b-vdW gave single points on the coarse mesh, with spin only where r²SCAN has moments and with those structures stretched to each one's own lattice, and take r²SCAN's correction for the mesh. Tantalum has 13 valence electrons.", "definitions": "A solution energy is that of putting one guest atom in the crystal, and is positive where that costs energy. The guest comes from face-centred cubic Ca. A removed host atom joins its own pure element (body-centred cubic Ta; face-centred cubic Al; diamond), so energies for different sites aren't for one equilibrium. A relaxation volume is by how much the defect would swell the crystal at a fixed shape (which the bulk modulus also assumes), from the cell's pressure. The strain energy is roughly what that swelling would take off the solution energy, and hasn't been taken off.", "known_errors": "These solution energies haven't been checked against measurements. In tests, a final mesh 1.6 times as dense moved 9 solution energies by 0.03 eV on average (0.9% of their size, and 0.06 eV at most). Cells of twice the size moved 15 solution energies by 0.05 eV on average (1.4% of their size, and 0.19 eV at most). VASP in our DFT code's place moved 9 solution energies by 0.01 eV on average (0.3% of their size, and 0.03 eV at most).", "host": {"name": "Ta₂AlC", "structure": "layered MAX phase", "space_group": "P6_3/mmc (194)", "r²SCAN lattice constants, Å": [3.076, 3.076, 13.93], "r²SCAN bulk modulus, GPa": 205, "supercell": "128 sites, at least 12.3 Å from their images", "formation energy, eV per atom": {"r²SCAN": -0.62, "PBEsol": -0.58, "RPBE": -0.56, "optB86b-vdW": -0.57}}, "sites": {"on the Ta site": {"solution energy, eV": {"against pure Ta": {"r²SCAN": 1.98, "PBEsol": 1.98, "RPBE": 2.01, "optB86b-vdW": 1.76}}, "agreement": "r²SCAN, PBEsol, RPBE and optB86b-vdW put it from 1.76 to 2.01 eV, a spread of 13% of r²SCAN's value.", "in r²SCAN": {"guest's nearest atoms' distances, Å": {"C": [2.36, 2.36, 2.36], "Al": [2.84, 2.84, 2.84]}, "guest's moment, μB": 0.0, "relaxation volume, Å³": 9.0, "those distances in the perfect crystal, Å": {"C": [2.18, 2.18, 2.18]}, "guest's distance from the site, Å": 0.2, "largest move of a host atom, Å": 0.17, "strain energy of the fixed cell, eV": 0.03, "atoms around the guest (x y z from it, Å)": "C 0.00 -1.83 -1.48; C -1.59 0.92 -1.48; C 1.59 0.92 -1.48; Al -1.68 -0.97 2.08; Al 1.68 -0.97 2.08; Al 0.00 1.94 2.08; Ta -3.10 0.01 -0.23; Ta 3.10 0.01 -0.23; Ta 1.56 2.68 -0.22; Ta -1.56 2.68 -0.22; Ta -1.54 -2.69 -0.23; Ta 1.54 -2.69 -0.23; Ta -1.52 -0.87 -2.70; Ta 1.52 -0.87 -2.70; Ta 0.00 1.77 -2.69"}}, "on the Al site": {"solution energy, eV": {"against pure Al": {"r²SCAN": 2.73, "PBEsol": 2.56, "RPBE": 2.68, "optB86b-vdW": 2.48}}, "agreement": "r²SCAN, PBEsol, RPBE and optB86b-vdW put it from 2.48 to 2.73 eV, a spread of 9% of r²SCAN's value.", "in r²SCAN": {"guest's nearest atoms' distances, Å": {"Ta": [2.94, 2.94, 2.94, 2.94, 2.94, 2.94], "Al": [3.08, 3.08, 3.09, 3.09, 3.1, 3.1]}, "guest's moment, μB": 0.0, "relaxation volume, Å³": 10.9, "those distances in the perfect crystal, Å": {"Ta": [2.85, 2.85, 2.85, 2.85, 2.85, 2.85], "Al": [3.08, 3.08, 3.08, 3.08, 3.08, 3.08]}, "guest's distance from the site, Å": 0.01, "largest move of a host atom, Å": 0.1, "strain energy of the fixed cell, eV": 0.04, "atoms around the guest (x y z from it, Å)": "Ta 0.00 -1.81 -2.31; Ta 0.00 -1.82 2.31; Ta -1.57 0.92 2.31; Ta -1.57 0.92 -2.31; Ta 1.57 0.92 -2.31; Ta 1.58 0.92 2.31; Al 1.50 -2.69 0.00; Al -1.50 -2.69 0.00; Al -3.08 0.07 0.00; Al 3.09 0.07 0.00; Al -1.58 2.66 0.00; Al 1.59 2.66 0.00"}}}, "run_times": ["r²SCAN relaxation of the perfect supercell, in our DFT code (128 atoms): 80 s on 16 vCPUs (AMD EPYC).", "r²SCAN single points at the full cutoff, on the fine mesh with a search for lower electronic states, and on the coarse mesh, in our DFT code (128 atoms): 468 s on 32 vCPUs (AMD EPYC).", "single points in PBEsol, RPBE, optB86b-vdW, in our DFT code (128 atoms): 204 s on 8 vCPUs (AMD EPYC).", "relaxations of a reference crystal or molecule in each functional, in our DFT code, 10 runs (1 to 8 atoms): 4 to 43 s each on 8 vCPUs (AMD EPYC, Intel Xeon, Intel Xeon 6975P-C).", "a search for single sites' forms with the learned potential PET-OMat-S 1.0, which only proposes structures, 2 runs (128 atoms): 46 to 47 s each on 4 vCPUs (Intel Xeon).", "r²SCAN relaxations of one site, in our DFT code, 2 runs (128 atoms): 115 to 119 s each on 8 vCPUs (AMD EPYC 9755).", "r²SCAN single points at the full cutoff, on the fine mesh with a search for lower electronic states, and on the coarse mesh, in our DFT code, 2 runs (128 atoms): 30 to 33 s each on one H100.", "single points in PBEsol, RPBE, optB86b-vdW, in our DFT code, 2 runs (128 atoms): 10 s each on one H100."]}